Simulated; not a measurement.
{"property": "how strain changes a point defect's energies", "host": "rock-salt MgO", "formula": "MgO", "defect": "Y on a site of Mg", "symbol": "Y_Mg", "method": "Plane-wave PAW DFT, in a supercell of 160 sites with one k-point away from Γ, Gaussian smearing of 0.01 eV and no symmetry, at 0 K and without vibrations, dispersion or spin–orbit coupling. Each charge starts from its own lowest site, structure and spin, which a search of many sites, rebonded shapes and random moves had found in r²SCAN and HSE06, without strain. HSE06 relaxed the atoms to 0.005 eV/Å without strain, and to 0.01 at each strain of the series. DD-r²SCAN and r²SCAN each moved the atoms again, without strain. Each method has its own lattice and elastic constants, and its cutoff's middle is 510 eV in HSE06, 570 eV in DD-r²SCAN and 570 eV in r²SCAN. DD-r²SCAN is a dielectric-dependent global hybrid on r²SCAN, whose 33.3% of exact exchange is the inverse of r²SCAN's optical permittivity. G₀W₀ gives only the slope of the host's gap, on r²SCAN's orbitals and lattice and among 6×6×6 k-points. Each relaxed cell was searched for lower electronic states. A strained one starts from the unstrained structure and magnetic order, so another form may come lower under strain. Dipoles come from the stress less the perfect supercell's, averaged over the defect's own symmetry. Charged formation energies have Kumagai and Oba's correction, with r²SCAN's static permittivity and its slope in the strain. Their dipoles take the band edge's own slope, in place of the program's estimated offset.", "known_error": "Against measurements, and as a share of their mean size, HSE06 missed the volumes of 12 dopants in Si, Ge, GaAs and diamond by 20% on average, the pressure shifts of 16 levels in Si, Ge, GaAs and InP by 19%, and the traceless dipoles of 6 defects in Si and diamond by 26%, with every clear sign right. Most of those levels' shifts are largely the band's own. No other host was checked, and so no oxide or nitride.", "definitions": "Strain and stress are positive in tension. The conventional cell's a lies along x and its b in the plane of x and y, and tensors are listed as xx, yy, zz, yz, xz and xy. The elastic dipole is minus the formation energy's slope in the strain, with the atoms' chemical potentials fixed. The relaxation volume is that energy's slope in the pressure, where 1 Å³ is 6.24 meV/GPa. It's the crystal's change of volume at a fixed number of sites. An atom's listed neighbours are only its nearest, and may leave out bonds that are over about a tenth longer. A charged defect's values depend on where its electrons go, and have the Fermi level tied to the valence band's top unless they name the conduction band. Where a strain splits either edge, dipoles and slopes take its mean, while the series takes the highest valence state and the lowest conduction one. Under biaxial strain the crystal is a film on the named plane with a free face, and under uniaxial stress a bar along the named direction with free sides, both by linear elasticity.", "notes": [], "host_crystal": {"space_group": "Fm-3m", "a_b_c_Å": {"HSE06": [4.202, 4.202, 4.202], "DD-r²SCAN": [4.166, 4.166, 4.166], "r²SCAN": [4.204, 4.204, 4.204]}, "volume_per_atom_Å3": {"HSE06": 9.27, "DD-r²SCAN": 9.04, "r²SCAN": 9.29}, "bulk_modulus_GPa": {"HSE06": 167, "DD-r²SCAN": 181, "r²SCAN": 167}, "elastic_constants_in_HSE06_GPa": {"C11": 306, "C12": 97, "C44": 155}, "band_gap_eV": {"HSE06": 6.55, "DD-r²SCAN": 8.94, "r²SCAN": 5.69}, "gap_under_pressure_meV_per_GPa": {"HSE06": 64.5, "DD-r²SCAN": 64.7, "r²SCAN": 61.2, "G₀W₀": 73.0}, "dipole_to_add_per_unit_charge_for_the_conduction_band_in_HSE06_eV": [10.8, 10.8, 10.8, 0.0, 0.0, 0.0]}, "states": [{"charge": 1, "net_spin_μB": 0, "structure_in_HSE06": {"point_group_within_0.1_Å": "m-3m", "in_words": "One Y has 6 O at 2.19 Å and 12 Mg at 3.06 Å, and lies on a site of Mg, which in the perfect crystal has 6 neighbours at a mean 2.10 Å.", "nearest_atoms_Å": ["Y 0.00 0.00 0.00", "O 0.00 0.00 -2.19", "O 0.00 0.00 2.19", "O 0.00 -2.19 0.00", "O 2.19 0.00 0.00", "O -2.19 0.00 0.00", "O 0.00 2.19 0.00", "Mg -2.16 2.16 0.00", "Mg -2.16 0.00 2.16", "Mg 0.00 2.16 2.16", "Mg 2.16 2.16 0.00", "Mg -2.16 -2.16 0.00", "Mg 0.00 -2.16 -2.16", "Mg 2.16 0.00 -2.16", "Mg 2.16 -2.16 0.00", "Mg -2.16 0.00 -2.16", "Mg 0.00 2.16 -2.16", "Mg 0.00 -2.16 2.16", "Mg 2.16 0.00 2.16"]}, "Bader_charges_and_volumes_in_HSE06": "Y +2.14 e and 10.8 Å³; the perfect host's Mg +1.74 e and 4.5 Å³; the perfect host's O -1.74 e and 14.1 Å³", "elastic_dipole_eV": {"HSE06": [13.1, 13.1, 13.1, 0.0, 0.0, 0.0], "DD-r²SCAN": [14.4, 14.4, 14.4, 0.0, 0.0, 0.0], "r²SCAN": [13.5, 13.5, 13.5, 0.0, 0.0, 0.0]}, "relaxation_volume_Å3": {"HSE06": 12.5, "DD-r²SCAN": 12.7, "r²SCAN": 13.0}, "relaxation_volume_with_the_Fermi_level_at_the_conduction_band_Å3": {"HSE06": 22.9, "DD-r²SCAN": 23.1, "r²SCAN": 22.8}, "slopes_of_the_formation_energy": {"meV_per_%_of_biaxial_strain": {"(0 0 1)": {"HSE06": -178, "DD-r²SCAN": -201, "r²SCAN": -187}}, "meV_per_%_of_strain_under_uniaxial_stress": {"[1 1 0]": {"HSE06": -85, "DD-r²SCAN": -94, "r²SCAN": -89}}}}], "agreement_of_the_methods": "Each of the defect's volumes and slopes has 3 methods. Of the 4 that aren't close to zero, they agree on every sign, and their range is a median 7% of the largest size.", "series_in_HSE06": {"hydrostatic_pressure": {"volume_change_%": [-1.5, 0.0, 1.5], "pressure_GPa": [2.59, 0.0, -2.42], "band_gap_eV": [6.718, 6.554, 6.395], "charge_+1": {"change_in_formation_energy_meV": [199, 0, -191], "the_same_at_the_conduction_band_meV": [363, 0, -350], "mean_distance_from_Y_to_its_6_nearest_O_Å": [2.177, 2.185, 2.193]}}, "biaxial_strain_on_(0 0 1)": {"strain_%": [-2.0, -1.0, 0.0, 1.0, 2.0], "stress_GPa": [-7.76, -3.63, 0.0, 3.2, 6.02], "volume_change_per_unit_strain": 1.36, "band_gap_eV": [6.792, 6.671, 6.554, 6.392, 6.232], "rise_of_the_valence_top_beyond_its_mean_slope_meV": [51, 29, 0, 15, 28], "charge_+1": {"change_in_formation_energy_meV": [447, 216, 0, -152, -287], "the_same_at_the_conduction_band_meV": [685, 332, 0, -315, -610], "mean_distance_from_Y_to_its_6_nearest_O_Å": [2.17, 2.178, 2.185, 2.193, 2.2]}}, "uniaxial_stress_along_[1 1 0]": {"strain_%": [-1.0, 0.0, 1.0], "stress_GPa": [-3.36, 0.0, 3.15], "volume_change_per_unit_strain": 0.65, "band_gap_eV": [6.59, 6.554, 6.438], "rise_of_the_valence_top_beyond_its_mean_slope_meV": [33, 0, 45], "charge_+1": {"change_in_formation_energy_meV": [119, 0, -37], "the_same_at_the_conduction_band_meV": [155, 0, -153], "mean_distance_from_Y_to_its_6_nearest_O_Å": [2.182, 2.185, 2.189]}}}, "run_times": ["HSE06 relaxation and search for lower states of the perfect supercell, in the DFT code (160 atoms): 27 s on one H100.", "HSE06 relaxation and search for lower states, in the DFT code (160 atoms): 1,126 s on 16 vCPUs (Intel Xeon).", "HSE06 relaxations and searches for lower states under strain of the perfect supercell, in the DFT code (160 atoms): 40 s on one H100.", "HSE06 relaxations and searches for lower states under strain of the perfect supercell, in the DFT code, 2 runs (160 atoms): 38 to 82 s each on one H200.", "HSE06 relaxations and searches for lower states under strain, in the DFT code (160 atoms): 4,452 s on 16 vCPUs (AMD EPYC).", "DD-r²SCAN relaxation and search for lower states of the perfect supercell, in the DFT code (160 atoms): 33 s on one H200.", "DD-r²SCAN relaxation and search for lower states, in the DFT code (160 atoms): 1,523 s on 16 vCPUs (Intel Xeon).", "r²SCAN relaxation and search for lower states of the perfect supercell, in the DFT code (160 atoms): 104 s on 8 vCPUs (AMD EPYC).", "r²SCAN relaxation and search for lower states, in the DFT code (160 atoms): 481 s on 8 vCPUs (Intel Xeon)."]}